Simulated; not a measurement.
{"title": "Ordered monolayers of R–COOH (R = 1H,1H,2H,2H-perfluorohexyl) on bare anatase TiO₂(101)", "method": "Plane-wave PAW DFT in VASP 6.6.1, at 0 K with no vibrations. rev-vdW-DF2 relaxed the structures, and r²SCAN+rVV10, optB88-vdW and BEEF-vdW are single points on those. The three vdW-DFs use VASP's recommended PAW datasets at 500 eV, and r²SCAN+rVV10 harder ones at 600 eV. The single points have real-space projectors, a dipole correction and on a metal a finer mesh of k-points than the relaxations. Smearing is Gaussian, of 0.15 eV on a metal and otherwise 0.03, and energies are extrapolated to none. At each density, rigid molecules with extended chains were packed from random starts, the learned potential PET-MAD-S with D3 relaxed and varied the best of those, and DFT relaxed the lowest few. The free molecule is the lowest of up to four conformers, with its chain extended. A second search on the potential began from the lowest arrangements of the heads and their protons that it had found with ethyl tails.", "known_errors": "This kind of calculation missed our marks against measured monolayers, each of which was compared at its measured density, or else at the one with the lowest energy per molecule. For 33 layers the change of work function was off by 0.5 to 0.6 eV (69 to 87%, by the functional), mostly too negative, which is about as poor as guessing one value. Only 8 of those were measured from a clean face, and there rev-vdW-DF2 was off by 0.4 eV (56%). The tilts of 22 were off by 23° (109%), mostly too large. The thicknesses of 13 were off by 18%, and the densities of 18 by 19%, both mostly too small. The energies are unchecked. A second, harder search of 55 random layers found a packing over 0.1 eV lower for 3 of them, by up to 0.3 eV (16%). It moved their changes of work function, which depend strongly on the packing, by about 0.14 eV (12%) on average, and by up to 1.6 eV. Finer k-points moved 16 layers' energies by at most 0.02 eV (0.3% on average). The layer is a perfect crystal with at most three molecules in its cell, on a flat face. So small a cell can space the heads unevenly, which overstates a layer's crowding. A real layer has disordered chains, domains and pinholes, and may rebuild the face, as thiolates do on Cu, Ag and Au by binding adatoms. The search started from the stated form of the head, with acidic protons free to move, so another form may be lower. No barrier to forming the layer, or to its falling apart, was calculated. The energies leave out the entropy that a gas loses on binding, and any solvent, so they don't by themselves say which density forms. ", "face": {"name": "bare anatase TiO₂(101)", "made": "The slab was cut from the bulk crystal, with 4 corrugated layers, of which the lowest is held. Its back is bare and relaxed. It keeps the lattice constants of r²SCAN+rVV10, and was relaxed again in each layer's own cell."}, "molecule": {"formula": "C₇H₅F₉O₂", "smiles": "OC(=O)CCC(F)(F)C(F)(F)C(F)(F)C(F)(F)F", "R": "1H,1H,2H,2H-perfluorohexyl"}, "equation": "R–COOH → RCOO* + H*", "notation": "* marks what is on the face, and a negative energy is downhill from the clean face and the gas. The H* is on one of the face's anions. A tilt is from the face's normal, and the thickness runs from the clean face's highest atom to each molecule's highest, both other than H, and is averaged over the cell's molecules. The change of work function is that of the vacuum level over the face, against that under the slab. It leaves out band bending.", "layers": [{"molecules_per_nm²": 3.45, "area_per_molecule_Å²": 29.0, "molecules_in_the_cell": 2, "k_points": "2×2", "energy_of_the_equation_per_molecule_eV": {"rev-vdW-DF2": -1.64, "r²SCAN+rVV10": -1.92, "optB88-vdW": -2.02, "BEEF-vdW": -1.36}, "energy_per_area_in_rev-vdW-DF2_eV_per_nm²": -5.7, "change_of_work_function_eV": {"rev-vdW-DF2": 0.6, "r²SCAN+rVV10": 0.64, "optB88-vdW": 0.62, "BEEF-vdW": 0.72}, "tilt_of_each_tail_degrees": [33, 36], "thickness_Å": 9.5, "gauche_bonds_within_the_cell's_tails": 0, "each_molecule's_bonds_to_the_face_Å": ["O–Ti 2.02", "O–Ti 2.05, O–Ti 2.05"], "packings_relaxed_with_the_potential": 467, "DFT's_other_packings_above_it_eV_per_molecule": [0.02, 0.02, 0.03]}, {"molecules_per_nm²": 2.58, "area_per_molecule_Å²": 38.7, "molecules_in_the_cell": 1, "k_points": "3×3", "energy_of_the_equation_per_molecule_eV": {"rev-vdW-DF2": -1.76, "r²SCAN+rVV10": -2.04, "optB88-vdW": -2.16, "BEEF-vdW": -1.45}, "energy_per_area_in_rev-vdW-DF2_eV_per_nm²": -4.5, "change_of_work_function_eV": {"rev-vdW-DF2": 0.04, "r²SCAN+rVV10": 0.06, "optB88-vdW": 0.05, "BEEF-vdW": 0.11}, "tilt_of_each_tail_degrees": [56], "thickness_Å": 7.3, "gauche_bonds_within_the_cell's_tails": 0, "each_molecule's_bonds_to_the_face_Å": ["O–Ti 2.05, O–Ti 2.08"], "packings_relaxed_with_the_potential": 238, "DFT's_other_packings_above_it_eV_per_molecule": [0.05, 0.22]}, {"molecules_per_nm²": 2.07, "area_per_molecule_Å²": 48.4, "molecules_in_the_cell": 2, "k_points": "2×2", "energy_of_the_equation_per_molecule_eV": {"rev-vdW-DF2": -1.71, "r²SCAN+rVV10": -2.0, "optB88-vdW": -2.11, "BEEF-vdW": -1.39}, "energy_per_area_in_rev-vdW-DF2_eV_per_nm²": -3.5, "change_of_work_function_eV": {"rev-vdW-DF2": -0.45, "r²SCAN+rVV10": -0.44, "optB88-vdW": -0.45, "BEEF-vdW": -0.4}, "tilt_of_each_tail_degrees": [58, 87], "thickness_Å": 6.0, "gauche_bonds_within_the_cell's_tails": 0, "each_molecule's_bonds_to_the_face_Å": ["O–Ti 2.05, O–Ti 2.07", "O–Ti 2.08, O–Ti 2.08"], "packings_relaxed_with_the_potential": 459, "DFT's_other_packings_above_it_eV_per_molecule": [0.02, 0.08]}], "between_the_densities": {"molecules_per_nm²_with_the_lowest_energy_per_molecule": {"rev-vdW-DF2": 2.58, "r²SCAN+rVV10": 2.58, "optB88-vdW": 2.58, "BEEF-vdW": 2.58}, "one_density_is_within_0.05_eV_of_the_lowest_in_every_method": true, "energy_of_each_added_molecule_eV": {"from 2.07 to 2.58 per nm²": {"rev-vdW-DF2": -1.9, "r²SCAN+rVV10": -2.2, "optB88-vdW": -2.4, "BEEF-vdW": -1.7}, "from 2.58 to 3.45 per nm²": {"rev-vdW-DF2": -1.3, "r²SCAN+rVV10": -1.6, "optB88-vdW": -1.6, "BEEF-vdW": -1.1}}, "note": "An added molecule's energy is a small difference between two layers, which magnifies their errors several times."}, "structure_of_one_layer": {"molecules_per_nm²": 3.45, "cell_Å": [[-5.663, -5.124, 0.0], [5.663, -5.124, 0.0], [0.0, 0.0, 42.0]], "atoms_Å": ["O 1.89 -3.60 1.00 held", "Ti 1.89 -2.00 1.88 held", "O -1.89 -6.62 1.66 held", "O -3.78 -5.16 2.40 held", "Ti 1.89 -4.78 2.41 held", "O 1.89 -2.95 3.38 held", "O -1.89 -5.21 4.48", "Ti 1.88 -3.48 5.32", "O -1.89 -8.17 5.39", "O -3.78 -6.68 5.99", "Ti -1.89 -6.31 6.07", "O 1.88 -4.48 6.90", "O -1.90 -6.69 8.05", "Ti 1.88 -4.90 8.83", "O 3.76 -4.48 8.95", "O 1.88 -3.01 9.61", "Ti -1.90 -7.75 9.66", "O -1.91 -5.89 10.43", "O -1.78 -8.05 11.61", "Ti -1.92 -6.19 12.34", "O -3.78 -5.87 12.49", "O 1.88 -4.33 12.67", "Ti 3.70 -4.03 13.14", "O -1.94 -7.35 13.98", "O -1.89 -3.60 1.00 held", "Ti -1.89 -2.00 1.88 held", "O -0.00 -1.50 1.66 held", "O 3.77 -5.16 2.40 held", "Ti -1.89 -4.78 2.41 held", "O -1.89 -2.95 3.38 held", "O -0.00 -0.09 4.48", "Ti -1.89 -3.46 5.32", "O -0.00 -3.05 5.39", "O 3.77 -6.68 5.98", "Ti -0.00 -1.19 6.07", "O -1.88 -4.49 6.88", "O -0.00 -1.56 8.06", "Ti -1.89 -4.87 8.81", "O 0.00 -4.48 8.95", "O -1.90 -3.00 9.51", "Ti -0.00 -2.62 9.67", "O 0.01 -0.77 10.43", "O -0.13 -2.94 11.62", "Ti 0.02 -1.07 12.35", "O 3.77 -5.90 12.50", "O -1.87 -4.42 13.26", "Ti 0.05 -4.01 13.16", "O 0.08 -2.21 13.98", "O -0.00 -8.72 1.00 held", "Ti -0.00 -7.13 1.88 held", "O 1.89 -6.62 1.66 held", "O -0.00 -5.16 2.40 held", "Ti -0.00 -9.90 2.41 held", "O -0.00 -8.08 3.38 held", "O 1.88 -5.21 4.48", "Ti -0.01 -8.59 5.32", "O 1.88 -8.18 5.40", "O -0.01 -6.68 5.98", "Ti 1.88 -6.31 6.08", "O -0.02 -9.61 6.89", "O 1.88 -6.69 8.03", "Ti -0.01 -10.00 8.82", "O -3.78 -4.50 8.91", "O -0.00 -8.13 9.51", "Ti 1.88 -7.77 9.66", "O 1.88 -5.97 10.39", "O 1.88 -8.17 11.60", "Ti 1.87 -6.33 12.34", "O -0.02 -5.88 12.50", "O -0.04 -9.54 13.23", "Ti -3.79 -3.91 13.37", "O 1.86 -7.31 13.94", "O 1.88 0.51 15.26", "C 2.12 -0.44 16.08", "O 1.81 -1.65 15.86", "C 2.82 -0.06 17.37", "C 3.20 -1.25 18.25", "C 3.97 -0.77 19.46", "F 3.21 0.15 20.16", "F 5.13 -0.12 19.06", "C 4.41 -1.90 20.44", "F 5.23 -2.75 19.73", "F 3.30 -2.60 20.82", "C 5.17 -1.44 21.73", "F 4.41 -0.53 22.40", "F 6.35 -0.86 21.36", "C 5.53 -2.57 22.75", "F 6.25 -2.02 23.75", "F 6.27 -3.53 22.16", "F 4.42 -3.12 23.28", "H 3.71 0.53 17.09", "H 2.16 0.64 17.91", "H 3.84 -1.96 17.69", "H 2.31 -1.80 18.59", "O 0.74 -4.58 15.00", "C 1.88 -4.83 15.52", "O 3.02 -4.56 14.99", "C 1.87 -5.48 16.87", "C 3.26 -5.79 17.43", "C 3.15 -6.15 18.89", "F 2.31 -7.24 19.05", "F 2.58 -5.09 19.58", "C 4.50 -6.49 19.58", "F 5.39 -5.48 19.32", "F 4.99 -7.63 18.99", "C 4.42 -6.70 21.13", "F 3.47 -7.63 21.42", "F 4.08 -5.52 21.72", "C 5.75 -7.17 21.81", "F 5.53 -7.32 23.13", "F 6.72 -6.25 21.63", "F 6.17 -8.35 21.30", "H 1.32 -4.80 17.55", "H 1.26 -6.39 16.79", "H 3.92 -4.91 17.33", "H 3.74 -6.62 16.88", "H 0.71 -1.97 14.75", "H -2.57 -7.20 14.73"]}, "run_times": ["rev-vdW-DF2 relaxation of a molecule in VASP, with the learned potential PET-MAD-S choosing the steps, 2 runs (23 atoms): 776 to 960 s each on 32 vCPUs (AMD EPYC).", "single points of a molecule in VASP, in rev-vdW-DF2, optB88-vdW, BEEF-vdW (23 atoms): 309 s on 32 vCPUs (AMD EPYC).", "single points of a molecule in VASP, in r²SCAN+rVV10 (23 atoms): 320 s on 32 vCPUs (AMD EPYC).", "search over packings with the learned potential PET-MAD-S and D3, 12 runs (94 to 166 atoms): 718 to 2,511 s each on 32 vCPUs (AMD EPYC, Intel Xeon).", "rev-vdW-DF2 relaxation in VASP, with the learned potential PET-MAD-S choosing the steps, 15 runs (71 to 166 atoms): 431 to 2,920 s each on 32 vCPUs (AMD EPYC, Intel Xeon).", "single points in VASP, in rev-vdW-DF2, optB88-vdW, BEEF-vdW, 5 runs (71 to 166 atoms): 588 to 1,870 s each on 32 vCPUs (AMD EPYC).", "single points in VASP, in r²SCAN+rVV10, 6 runs (48 to 166 atoms): 958 to 6,735 s each on 32 vCPUs (AMD EPYC).", "single points in VASP, in rev-vdW-DF2, with spin, 3 runs (71 to 166 atoms): 553 to 3,067 s each on 32 vCPUs (AMD EPYC).", "search over packings with the learned potential PET-MAD-S and D3, 6 runs (59 to 71 atoms): 293 to 886 s each on 16 vCPUs (AMD EPYC, Intel Xeon).", "rev-vdW-DF2 relaxation in VASP, with the learned potential PET-MAD-S choosing the steps, 2 runs (48 atoms): 874 to 1,166 s each on 16 vCPUs (AMD EPYC).", "single points in VASP, in rev-vdW-DF2, optB88-vdW, BEEF-vdW (48 atoms): 665 s on 16 vCPUs (Intel Xeon)."]}